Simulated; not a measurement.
{"series": "Pairs of Sb on a site of Si with a defect on a site of Si in silicon, at the charge +2", "what_changes": "the partner", "about": "These values are gathered from the members' own records, and the series may have further members that aren't given here. A pair of members is compared in the methods that have both. The methods disagree on it if two put it in opposite orders, each by more than any stated margin, and it's otherwise too close to tell if one is within that margin. Signs are counted likewise. A percentage is null where the mean size is within the margin. Agreement between methods doesn't show that they're right.", "quantities": [{"quantity": "the relaxation volume with the Fermi level tied to the conduction band's edge, in Å³", "methods_and_checks": ["Plane-wave PAW DFT, from supercells' stresses, with each method on its own lattice. Against measurements, and as a share of their mean size, HSE06 missed the volumes of 12 dopants in Si, Ge, GaAs and diamond by 20% on average, the pressure shifts of 16 levels in Si, Ge, GaAs and InP by 19%, and the traceless dipoles of 6 defects in Si and diamond by 26%, with every clear sign right. Most of those levels' shifts are largely the band's own. No other host was checked, and so no oxide or nitride."], "members": [{"member": "Se on a site of Si", "note": "In the search this pair lay above its separated parts at every Fermi level, so it isn't bound, and would last only while they can't move.", "HSE06": 12.3, "DD-r²SCAN": 12.9, "r²SCAN": 13.0}, {"member": "Te on a site of Si", "note": "In the search this pair lay above its separated parts at every Fermi level, so it isn't bound, and would last only while they can't move.", "HSE06": 19.5, "DD-r²SCAN": 20.2, "r²SCAN": 20.3}], "agreement": {"margin": 0.7, "all methods": {"on_each_member's_sign": {"agree": 2, "disagree": 0}, "on_each_pair's_order": {"agree": 1, "disagree": 0}}, "DD-r²SCAN against HSE06": {"on_each_member's_sign": {"agree": 2, "disagree": 0}, "on_each_pair's_order": {"agree": 1, "disagree": 0}, "mean_difference": 0.65, "mean_absolute_difference_as_percent_of_the_mean_size": 4.1, "mean_absolute_difference_in_changes_between_members_as_percent_of_their_mean_size": 1.4}, "r²SCAN against HSE06": {"on_each_member's_sign": {"agree": 2, "disagree": 0}, "on_each_pair's_order": {"agree": 1, "disagree": 0}, "mean_difference": 0.75, "mean_absolute_difference_as_percent_of_the_mean_size": 4.7, "mean_absolute_difference_in_changes_between_members_as_percent_of_their_mean_size": 1.4}}}]}